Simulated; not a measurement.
{"formula": "Ba8Pd4Sc3O18", "space_group": "Pm-3m", "property": "magnetic ground state among collinear orders", "method": {"name": "r²SCAN", "program": "dft", "known_error": "On oxides and halides that come out as metals without a U in our tests, it told rightly whether a magnet has a net moment or is an antiferromagnet in 25 of 44, and gave moments to 32 of 38 that have no magnetic order. Its competing phases and elements may have used any of our builds. Put on one zero, their energies agreed within 0.13 meV per atom in nine of ten, but about one magnetic run in fifty ended in another state."}, "notes": ["The moments are spins alone, and a site's is that within a sphere whose radius is about 0.4 of its atom's shortest bond.", "A label such as Pd2 counts that element's sites, in the structure's order.", "Without a U, r²SCAN can turn an insulating oxide or halide with moments into a metal.", "r²SCAN can give a metal moments that are too large, or that the real one lacks, and can choose the wrong order."], "caution": "Some of these results are doubtful; see the notes after them.", "values": {"magnetic_order": "ferromagnetic", "kind_of_order_is_decided_in_this_method": true, "net_moment_μB_per_formula_unit": 1.0, "magnetisation_T": 0.021, "site_moments_μB": {"Pd2": 0.12, "O2": 0.05}, "spin_polarisation_at_fermi_level_percent": -88, "whole_band_gap_of_the_insulating_spin_eV": 1.24, "list_of_orders": [{"order": "parallel spins", "energy_meV_per_magnetic_atom": 0}, {"order": "no moments", "energy_meV_per_magnetic_atom": 10.5}]}, "structure": {"cell": {"a": 8.175}, "sites": [["Ba", "8g", 0.2376, 0.2376, 0.2376], ["Pd", "1a", 0, 0, 0], ["Pd", "3c", 0, 0.5, 0.5], ["Sc", "3d", 0.5, 0, 0], ["O", "6e", 0.2437, 0, 0], ["O", "12h", 0.2551, 0.5, 0]], "relaxed_in": "r²SCAN", "starting_structure": "a guess, made by putting other elements into another crystal's structure, and relaxing or resizing it with learned potentials"}, "ground_state": {"method": "r²SCAN", "program": "dft", "energy_above_hull_meV_per_atom": 11}, "notes_on_the_results": {"notes": ["By their coarse meshes of k-points, the list's energies can be several meV off.", "The polarisation is averaged over about 0.1 eV, and is negative since it favours the minority spin.", "This is the lowest state found from four collinear starts. The list's distances and energies, per magnetic atom, are from rougher runs with fewer k-points, on the structure relaxed from parallel spins. With the full k-points, and relaxed only where that promised a gain, the best other state lies 8.8 meV per magnetic atom higher. The atoms that count as magnetic here are 3/4 of the Pd.", "The ground state's Fermi level lies about 0.1 eV below a gap of about 1.0 eV, with 1 hole between them for every 33 atoms. It is a half-metal, with its gap in the majority spin. The polarisation's average reaches an edge of that gap, so the polarisation isn't a half-metal's 100% in the other spin, and the crystal may only be near one."]}}